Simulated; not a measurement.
{"series": "Wet etching by ClO⁻, as an oxidant, with 3 further water molecules: Si–Si bonds of a centre with OH in cages cut from silicon", "what_changes": "the site", "about": "These values are gathered from the members' own records, and the series may have further members that aren't given here. A pair of members is compared in the methods that have both. The methods disagree on it if two put it in opposite orders, each by more than any stated margin, and it's otherwise too close to tell if one is within that margin. Signs are counted likewise. A percentage is null where the mean size is within the margin. Agreement between methods doesn't show that they're right.", "quantities": [{"quantity": "the free-energy barrier at 25 °C, in kJ/mol, as the largest rise from the separate reactants, their complex or an intermediate", "methods_and_checks": ["Each cluster is a free molecule, whose name gives the bond that breaks after a dash, or as atoms 1 and 2 of its SMILES, and one step's rate isn't a film's etch rate. The functionals' values are def2-TZVPD single points by PySCF 2.15.1, in SMD water unless another continuum is named, on B3LYP-D4's structures, which a learned potential proposed, and with B3LYP-D4's vibrations. Any CCSD(T) is Psi4 1.11's DLPNO, with MP2's correction to the basis limit and ωB97M-V's solvation. The separate reactants are the cluster alone, and the etchant with its waters, each at 1 mol/L but for water, which is pure. Every method's barrier is along the path whose top is the lowest found by ωB97M-V, though it may start from a minimum beside that path, and every method's highest free energy is on that same path, which needn't be the lowest by the other methods. These calculations missed their check against measurements. ωB97M-V's barriers are 13 kJ/mol (17%) off on average for molecules in water, and order 49 of 53 clearly different pairs rightly, but its differences are about as far off as the measured ones are large. Against films' etch rates it's 27 kJ/mol (30%) off for Si, Ge and their compounds, and 44 (54%) too low for metals' oxides. It orders only 24 of 35 clear pairs of films rightly, and wrongly makes nitride faster than silica in dilute HF, and Ge slower than Si in H₂O₂.", "The products' complex is the lowest oxidised form that was found, which may lie further steps beyond the last saddle.", "The search sought only the transfer of the oxidant's O, and not of its Cl, which may be much faster."], "members": [{"member": "Si(OH)–Si at a corner of a ten-atom cage cut from silicon and capped with H, as on a (111) face", "note": "Oxidation in one step.", "ωB97M-V": 36.1, "PBE0-D3(BJ)": 42.7, "r²SCAN-D4": 35.4, "LC-ωPBE-D3(BJ)": 47.5, "ωB97M-V in C-PCM": 35.9}, {"member": "Si(OH)₂–Si on an edge of a ten-atom cage cut from silicon and capped with H, as on a (100) face", "note": "Oxidation in one step.", "ωB97M-V": 31.9, "PBE0-D3(BJ)": 39.1, "r²SCAN-D4": 27.9, "LC-ωPBE-D3(BJ)": 43.9, "ωB97M-V in C-PCM": 30.1}], "agreement": {"margin": 4.0, "all methods": {"on_each_member's_sign": {"agree": 2, "disagree": 0}, "on_each_pair's_order": {"agree": 0, "disagree": 0, "too_close_to_tell": 1}}, "PBE0-D3(BJ) against ωB97M-V": {"on_each_member's_sign": {"agree": 2, "disagree": 0}, "on_each_pair's_order": {"agree": 0, "disagree": 0, "too_close_to_tell": 1}, "mean_difference": 6.9, "mean_absolute_difference_as_percent_of_the_mean_size": 20.3, "mean_absolute_difference_in_changes_between_members_as_percent_of_their_mean_size": 14.3}, "r²SCAN-D4 against ωB97M-V": {"on_each_member's_sign": {"agree": 2, "disagree": 0}, "on_each_pair's_order": {"agree": 1, "disagree": 0}, "mean_difference": -2.35, "mean_absolute_difference_as_percent_of_the_mean_size": 6.9, "mean_absolute_difference_in_changes_between_members_as_percent_of_their_mean_size": 78.6}, "LC-ωPBE-D3(BJ) against ωB97M-V": {"on_each_member's_sign": {"agree": 2, "disagree": 0}, "on_each_pair's_order": {"agree": 0, "disagree": 0, "too_close_to_tell": 1}, "mean_difference": 11.7, "mean_absolute_difference_as_percent_of_the_mean_size": 34.4, "mean_absolute_difference_in_changes_between_members_as_percent_of_their_mean_size": 14.3}, "ωB97M-V in C-PCM against ωB97M-V": {"on_each_member's_sign": {"agree": 2, "disagree": 0}, "on_each_pair's_order": {"agree": 1, "disagree": 0}, "mean_difference": -1.0, "mean_absolute_difference_as_percent_of_the_mean_size": 2.9, "mean_absolute_difference_in_changes_between_members_as_percent_of_their_mean_size": 38.1}}}, {"quantity": "the path's highest free energy above the separate reactants at 25 °C, in kJ/mol", "methods_and_checks": ["Each cluster is a free molecule, whose name gives the bond that breaks after a dash, or as atoms 1 and 2 of its SMILES, and one step's rate isn't a film's etch rate. The functionals' values are def2-TZVPD single points by PySCF 2.15.1, in SMD water unless another continuum is named, on B3LYP-D4's structures, which a learned potential proposed, and with B3LYP-D4's vibrations. Any CCSD(T) is Psi4 1.11's DLPNO, with MP2's correction to the basis limit and ωB97M-V's solvation. The separate reactants are the cluster alone, and the etchant with its waters, each at 1 mol/L but for water, which is pure. Every method's barrier is along the path whose top is the lowest found by ωB97M-V, though it may start from a minimum beside that path, and every method's highest free energy is on that same path, which needn't be the lowest by the other methods. These calculations missed their check against measurements. ωB97M-V's barriers are 13 kJ/mol (17%) off on average for molecules in water, and order 49 of 53 clearly different pairs rightly, but its differences are about as far off as the measured ones are large. Against films' etch rates it's 27 kJ/mol (30%) off for Si, Ge and their compounds, and 44 (54%) too low for metals' oxides. It orders only 24 of 35 clear pairs of films rightly, and wrongly makes nitride faster than silica in dilute HF, and Ge slower than Si in H₂O₂.", "The products' complex is the lowest oxidised form that was found, which may lie further steps beyond the last saddle.", "The search sought only the transfer of the oxidant's O, and not of its Cl, which may be much faster."], "members": [{"member": "Si(OH)–Si at a corner of a ten-atom cage cut from silicon and capped with H, as on a (111) face", "ωB97M-V": 36.1, "PBE0-D3(BJ)": 42.7, "r²SCAN-D4": 35.4, "LC-ωPBE-D3(BJ)": 47.5, "ωB97M-V in C-PCM": 35.9}, {"member": "Si(OH)₂–Si on an edge of a ten-atom cage cut from silicon and capped with H, as on a (100) face", "ωB97M-V": 31.9, "PBE0-D3(BJ)": 39.1, "r²SCAN-D4": 27.9, "LC-ωPBE-D3(BJ)": 43.9, "ωB97M-V in C-PCM": 30.1}], "agreement": {"margin": 4.0, "all methods": {"on_each_member's_sign": {"agree": 2, "disagree": 0}, "on_each_pair's_order": {"agree": 0, "disagree": 0, "too_close_to_tell": 1}}, "PBE0-D3(BJ) against ωB97M-V": {"on_each_member's_sign": {"agree": 2, "disagree": 0}, "on_each_pair's_order": {"agree": 0, "disagree": 0, "too_close_to_tell": 1}, "mean_difference": 6.9, "mean_absolute_difference_as_percent_of_the_mean_size": 20.3, "mean_absolute_difference_in_changes_between_members_as_percent_of_their_mean_size": 14.3}, "r²SCAN-D4 against ωB97M-V": {"on_each_member's_sign": {"agree": 2, "disagree": 0}, "on_each_pair's_order": {"agree": 1, "disagree": 0}, "mean_difference": -2.35, "mean_absolute_difference_as_percent_of_the_mean_size": 6.9, "mean_absolute_difference_in_changes_between_members_as_percent_of_their_mean_size": 78.6}, "LC-ωPBE-D3(BJ) against ωB97M-V": {"on_each_member's_sign": {"agree": 2, "disagree": 0}, "on_each_pair's_order": {"agree": 0, "disagree": 0, "too_close_to_tell": 1}, "mean_difference": 11.7, "mean_absolute_difference_as_percent_of_the_mean_size": 34.4, "mean_absolute_difference_in_changes_between_members_as_percent_of_their_mean_size": 14.3}, "ωB97M-V in C-PCM against ωB97M-V": {"on_each_member's_sign": {"agree": 2, "disagree": 0}, "on_each_pair's_order": {"agree": 1, "disagree": 0}, "mean_difference": -1.0, "mean_absolute_difference_as_percent_of_the_mean_size": 2.9, "mean_absolute_difference_in_changes_between_members_as_percent_of_their_mean_size": 38.1}}}]}